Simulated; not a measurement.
{"property": "structure and energy of a dislocation's core", "host": "ZnO", "host_structure": "wurtzite", "dislocation": "basal 30° Shockley partial", "burgers_vector": "1/3⟨1-100⟩, 1.87 Å long", "line": "⟨11-20⟩", "glide_plane": "(0001)", "form": "glide set, unreconstructed", "series": "The basal 30° Shockley partial by host and by form, and the dislocations of ZnO.", "cell": "A periodic cell of 288 atoms, 6.5 Å long along the line, has two straight dislocations of opposite sign, joined by a ribbon of I2 stacking fault. Each lies 15 Å from the nearest other, and the cell was strained to cancel its mean stress, except along the line. The two cores are chemically unlike, and can carry opposite charges, which shifts each one's electrostatic potential.", "method": "Plane-wave PAW DFT, at 0 K, with no vibrations or spin–orbit coupling. Every run has a cutoff of 330 eV (the middle of its fade, and below the program's default for many elements) and Gaussian smearing of 0.01 eV. r²SCAN relaxed the structures, at its own lattice. The values in HSE06 and a dielectric-dependent r²SCAN hybrid (23.0% exact exchange, which is 1/ε∞ in r²SCAN) are single points on those. Each supercell's energy follows the DFT code's search for lower electronic states, magnetic ones included. Forces are under 0.005 eV/Å on a 1×1×2 k-mesh that is shifted by a quarter step. The final energies and bands are on Γ-centred meshes, of 1×1×6 in r²SCAN, and 1×1×4 in HSE06 and the dielectric-dependent r²SCAN hybrid.", "search": "Classical potentials, fitted to other crystals of this sort or to this one, relaxed 718 starts from elasticity, some after heating. DFT relaxed 3 of their low or well-known forms. The learned potential PET-MAD then relaxed 320 random leaps from the lowest, and DFT relaxed 2 of its other forms. Any that then split widely, glided or reacted with its partner is left out, though it may be lower. Only neutral, stoichiometric cells of this period were tried.", "definition": "Energies are for each Å of one dislocation, as the mean of the two. The excess is over the same atoms in the perfect crystal, and depends on this cell. The core's energy is that less the array's anisotropic elastic energy and the fault's, such that a lone dipole of width d along x has 2 E_core + 2 K ln(d/b) + γd. So it depends on the choice of b as the core's radius. The excess volume is the cell's over the crystal's for the same atoms, at the crystal's length along the line. Forms are compared by the core's energy, with r²SCAN's elastic and fault energies in every method.", "known_errors": "This kind of calculation missed its check against measurements. Only 4 of 11 HSE06 level depths were within a factor of 1.5 (median error 61%), and those of partials in CdTe, ZnSe and GaN, which charge each other in these cells, were 680–850% too deep. r²SCAN matched 9 of 11 imaged forms, no better than guessing, missing AlN's edge and GaN's mixed core. Two spacings in CdTe were 1% and 11% too wide. Energies and bond lengths are unchecked. For the lowest forms of 12 partials and Lomer dislocations, a cell with 1.8 times the atoms changed the core's energy by 0.005 eV/Å (2%) on average, and the array's HSE06 gap by 0.05 eV (5%). Split and metallic cores can change several times as much. In 19 random cases, twice as many leaps from another seed found a lower form twice, by up to 0.015 eV/Å (4%), and once missed the first search's, by 0.07 eV/Å (12%). In 58 tests of r²SCAN, PBEsol and RPBE on small cells, these settings gave forces within 0.5% of those at 600 eV with the default cores.", "excess_energy_eV_per_ang": {"r²SCAN": 0.402, "HSE06": 0.426, "dielectric-dependent r²SCAN hybrid": 0.458}, "agreement": "They span 0.056 eV/Å, or 13% of their mean size.", "in_r²SCAN": {"core_energy_eV_per_ang": 0.228, "elastic_energy_eV_per_ang": 0.141, "prefactor_K_eV_per_ang": 0.082, "fault_energy_mJ_per_m2": 68, "excess_volume_ang3_per_ang": 0.8, "crystal": {"lattice_ang": {"a": 3.235, "c": 5.211}, "stiffness_GPa": {"C11": 211, "C12": 129, "C13": 113, "C33": 221, "C44": 38}}}, "forms": {"energy_over_r²SCAN's_lowest_form_eV_per_ang": {"glide set, unreconstructed": {"r²SCAN": 0.0, "HSE06": 0.0, "dielectric-dependent r²SCAN hybrid": 0.0}, "another bonding, which relaxed from the start 'shuffle set, without the glide set's core column', split or spread over 6 Å": {"r²SCAN": 0.485, "HSE06": 0.475, "dielectric-dependent r²SCAN hybrid": 0.506}}, "agreement": "No method puts another form more than 0.005 eV/Å below r²SCAN's lowest.", "starts_that_gave_no_form_of_their_own": {"glide set, with its core atoms paired along the line": "It became like the form: glide set, unreconstructed."}}, "Kohn_Sham_levels": {"about": "In eV above the perfect crystal's valence edge, as the potential at the atoms farthest from the cores places it, and at the mesh's k-points. They include the shifts from the array's strain and its fault. Where has_gap is false, bands overlap or are partly filled. bands has up to four filled and four empty ones that reach into the gap (in a magnetic cell each is one spin's), each as its lowest and highest level, its filling, and at its end nearest mid-gap its shares within 2.3 bonds of the Zn core and the O core (where an even spread gives 0.11).", "r²SCAN": {"crystal's_gap": 1.26, "highest_filled_level": 0.84, "lowest_empty_level": 1.1, "has_gap": true}, "HSE06": {"crystal's_gap": 2.54, "highest_filled_level": 1.05, "lowest_empty_level": 2.29, "has_gap": true, "bands": [[0.38, 0.45, 1.0, 0.0, 0.95], [0.38, 0.49, 1.0, 0.0, 0.94], [0.56, 0.61, 1.0, 0.0, 0.82], [0.61, 1.05, 1.0, 0.0, 0.98], [2.29, 3.97, 0.0, 0.4, 0.02]]}, "dielectric-dependent r²SCAN hybrid": {"crystal's_gap": 3.36, "highest_filled_level": 1.06, "lowest_empty_level": 3.09, "has_gap": true}}, "structure_in_r²SCAN": {"about": "z is along the line, and y normal to (0001). The atoms nearest to a core are given as element, x, y and z in Å from its middle, and Löwdin charge in e (less the cell's mean). Atoms count as bonded within 1.2 times the crystal's bond, and like ones that share no unlike neighbour within 1.22 times their covalent radii's sum and 1.4 bonds (1.5 if both lack a neighbour). A core is named after the element of most of its oddly bonded atoms.", "cell_ang": [[17.26, -15.64, 0.56], [16.45, 15.64, -0.85], [0.0, 0.0, 6.47]], "Zn core": {"period_ang": 3.24, "in_6.47_ang_of_line": {"rings_of_3_4_5_or_7_atoms": {}, "atoms_without_their_four_usual_neighbours": {"Zn bonded to 3 O": 2}}, "shortest_and_longest_bonds_ang": {"Zn–O": [1.87, 2.04]}, "least_and_greatest_bond_angle_deg": [96, 131], "least_and_greatest_Voronoi_volume_percent_over_the_crystal's": [-2.1, 14.3], "electron's_potential_energy_around_it_over_the_far_atoms'_eV": -0.37, "atoms": ["Zn -0.14 0.07 2.93 1.30", "Zn -0.14 0.07 6.16 1.30", "O 1.50 -0.70 5.71 -1.34", "O 1.50 -0.70 2.47 -1.34", "O -1.80 -0.72 3.33 -1.34", "O -1.80 -0.72 0.10 -1.34", "O -0.14 1.98 6.17 -1.36", "O -0.14 1.98 2.94 -1.36", "Zn 2.51 -0.04 4.12 1.35", "Zn 2.51 -0.04 0.88 1.35", "Zn 0.80 2.65 1.32 1.36", "Zn 0.80 2.65 4.56 1.36", "Zn -2.81 -0.07 1.69 1.35", "Zn -2.81 -0.07 4.93 1.35", "Zn 1.28 -2.71 5.44 1.35", "Zn 1.28 -2.71 2.20 1.35", "Zn -1.64 -2.74 0.32 1.36", "Zn -1.64 -2.74 3.56 1.36", "O 2.60 1.91 4.34 -1.36", "O 2.60 1.91 1.10 -1.36", "O 0.26 -3.23 3.81 -1.35", "O 0.26 -3.23 0.58 -1.35", "Zn -2.02 2.61 3.14 1.36", "Zn -2.02 2.61 6.38 1.36", "O -2.87 1.88 4.76 -1.36", "O -2.87 1.88 1.52 -1.36"]}, "O core": {"period_ang": 3.24, "in_6.47_ang_of_line": {"rings_of_3_4_5_or_7_atoms": {}, "atoms_without_their_four_usual_neighbours": {"O bonded to 3 Zn": 2}}, "shortest_and_longest_bonds_ang": {"Zn–O": [1.87, 2.11]}, "least_and_greatest_bond_angle_deg": [89, 134], "least_and_greatest_Voronoi_volume_percent_over_the_crystal's": [-2.6, 10.1], "electron's_potential_energy_around_it_over_the_far_atoms'_eV": 0.34, "atoms": ["O -0.04 -0.07 3.85 -1.36", "O -0.04 -0.07 0.61 -1.36", "Zn 1.50 0.64 6.28 1.36", "Zn 1.50 0.64 3.04 1.36", "Zn -1.74 0.67 0.82 1.36", "Zn -1.74 0.67 4.05 1.36", "Zn -0.12 -1.93 3.53 1.36", "Zn -0.12 -1.93 0.30 1.36", "O 2.60 0.09 1.52 -1.35", "O 2.60 0.09 4.76 -1.35", "O -2.75 0.05 2.40 -1.35", "O -2.75 0.05 5.63 -1.35", "O -1.04 -2.64 1.94 -1.36", "O -1.04 -2.64 5.17 -1.36", "O 1.38 2.66 2.87 -1.35", "O 1.38 2.66 6.11 -1.35", "O -1.55 2.66 1.05 -1.35", "O -1.55 2.66 4.29 -1.35", "O 1.75 -2.59 0.06 -1.36", "O 1.75 -2.59 3.29 -1.36", "Zn 2.61 -1.86 4.91 1.36", "Zn 2.61 -1.86 1.67 1.36", "Zn -0.52 3.18 5.91 1.36", "Zn -0.52 3.18 2.68 1.36", "Zn -2.84 -1.91 5.39 1.36", "Zn -2.84 -1.91 2.15 1.36"]}}, "run_times": ["r²SCAN relaxations of a clean dipole's atoms and cell, in the DFT code, 4 runs (284 to 288 atoms): 479 to 649 s each on 16 vCPUs (AMD EPYC).", "r²SCAN single point of a clean dipole, with a search for lower electronic states, in the DFT code (288 atoms): 375 s on 16 vCPUs (AMD EPYC).", "HSE06 single point of a clean dipole, with a search for lower electronic states, in the DFT code (288 atoms): 32 s on one H200.", "dielectric-dependent r²SCAN hybrid single point of a clean dipole, with a search for lower electronic states, in the DFT code (288 atoms): 43 s on one H200.", "r²SCAN relaxations of the stacking fault alone, in the DFT code (12 atoms): 40 s on 8 vCPUs (AMD EPYC).", "a search for other forms of the cores, with the learned potential PET-MAD, 2 runs (284 to 288 atoms): 711 to 742 s each on 16 vCPUs (AMD EPYC).", "r²SCAN single point of the perfect supercell, with a search for lower electronic states, in the DFT code (288 atoms): 206 s on 16 vCPUs (AMD EPYC).", "HSE06 single point of the perfect supercell, with a search for lower electronic states, in the DFT code (288 atoms): 29 s on one H200.", "dielectric-dependent r²SCAN hybrid single point of the perfect supercell, with a search for lower electronic states, in the DFT code (288 atoms): 43 s on one H200."]}